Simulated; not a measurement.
{"formula": "La3MgGaSe7", "space_group": "P6_3", "property": "orbital make-up of the electronic states", "method": {"name": "r²SCAN+rVV10, with Löwdin's projections of the states", "program": "our DFT code", "known_error": "In our tests on 61 crystals, our DFT code and VASP agreed within 0.05 eV on a centre and 1 point on a share nine times in ten, but another choice of orbitals often changes a share by 10 to 60% of itself, and typically moves a centre by 0.1 eV, or by 0.3 for an early metal's d and 0.7 for a metal's p."}, "notes": ["Our DFT code projects the states on free atoms' orbitals, made orthogonal by Löwdin's method, and our own script averages over energy, so counts and shares are approximate.", "A shell's centre is the mean energy of the middle 80% of its filled states, over all its element's atoms, and its marks are the means around their 10% and 90% points. Its count includes its share of the bonds, so a formally empty shell has one too.", "Energies are from the valence-band top, and states are counted down to −12 eV, or −17 for La 5d, Ga 4s, Ga 4p and Se 4p. A shell may have gaps between its marks, so its centre is a mean and needn't be a level. Weight in a distant band can pull a mark far out, and the centre too.", "The shares of the highest filled and the lowest empty state are means over any states that are degenerate with them. Those within 0.3 eV can differ, since a flatter band nearby can outweigh that state.", "The rest of the states lies in shells that aren't named, such as most elements' outer s, or in no orbital, as between the atoms. Most metals' empty p shells aren't projected on, so their neighbours' counts and shares take in part of that weight.", "The d shell of La is wide enough to take in part of the neighbours' states, so its weight in the filled states can be too high.", "The f shell of La is empty in the free atom, so its count is mixed in from other states, and its weight in the filled states depends much on the projection.", "r²SCAN puts the empty f levels of La too low, so their share of the lowest empty states can be too high.", "These states are calculated without spin–orbit coupling, which would split Se 4p.", "The remaining notes are on the crystal's structure and ground state.", "The gap in r²SCAN+rVV10 is typically 20 to 30% too narrow, by our tests."], "structure": {"cell": {"a": 10.57, "c": 6.396}, "sites": [["La", "6c", 0.1498, 0.3763, 0], ["Mg", "2a", 0, 0, 0.2074], ["Ga", "2b", "1/3", "2/3", 0.5859], ["Se", "2b", "1/3", "2/3", 0.2154], ["Se", "6c", 0.092, 0.5717, 0.7295], ["Se", "6c", 0.0978, 0.241, 0.4498]], "relaxed_in": "r²SCAN+rVV10", "starting_structure": "a guess, made by putting other elements into another crystal's structure, and relaxing or resizing it with learned potentials"}, "values": {"filled_shells": {"La 5d": {"electrons_per_atom": 1.8, "centre_eV": null, "lower_mark_eV": null, "upper_mark_eV": -1.1}, "La 4f": {"electrons_per_atom": 0.2, "centre_eV": -1.42, "lower_mark_eV": -3.3, "upper_mark_eV": -0.5}, "Ga 4s": {"electrons_per_atom": 1.0, "centre_eV": -7.18, "lower_mark_eV": -12.8, "upper_mark_eV": -4.5}, "Ga 4p": {"electrons_per_atom": 1.8, "centre_eV": null, "lower_mark_eV": null, "upper_mark_eV": -1.6}, "Se 4p": {"electrons_per_atom": 4.7, "centre_eV": -2.07, "lower_mark_eV": -4.0, "upper_mark_eV": -0.7}}, "shares_within_0.3_eV_of_the_valence_band_top_percent": {"Se 4p": 89, "La 5d": 4, "La 4f": 3, "Ga 4p": 1, "the rest": 3}, "shares_within_0.3_eV_of_the_conduction_band_bottom_percent": {"La 5d": 47, "La 4f": 27, "Se 4p": 8, "Ga 4s": 8, "Ga 4p": 1, "the rest": 9}, "shares_of_the_highest_filled_state_percent": {"Se 4p": 89, "La 5d": 5, "La 4f": 3, "the rest": 2}, "shares_of_the_lowest_empty_state_percent": {"La 5d": 31, "La 4f": 24, "Ga 4s": 19, "Se 4p": 11, "Ga 4p": 2, "the rest": 14}}, "ground_state": {"method": "r²SCAN+rVV10", "program": "our DFT code", "energy_above_hull_meV_per_atom": 0, "magnetic_order": "none"}, "notes_on_the_results": {"notes": ["Part of La 5d lies far down, among the s bands, which pull its lower mark down to −11.3 eV, and can pull its centre too, which comes out at −3.22 eV, so neither is given as a value.", "Part of Ga 4p lies far down, among the s bands, which pull its lower mark down to −12.6 eV, and can pull its centre too, which comes out at −5.66 eV, so neither is given as a value."]}, "run_times": {"this_property": ["Our DFT code, r²SCAN+rVV10 single point with density of states (24 atoms, 36 k-points, 324-point k-mesh for the density of states): 99 s on 16 vCPUs (AMD EPYC)."]}}